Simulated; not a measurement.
{"material": "P-6m2 TaN(10-10) on I-42d ZnGeAs₂(100)", "family": "metals on semiconductors and insulators", "design": {"substrate": "ZnGeAs2", "film": "TaN P-6m2", "fit": 1}, "method": "One abrupt interface between two stoichiometric slabs in vacuum, at 0 K, with the film strained to the substrate. Indices are on the axes of each space group's standard setting. Each crystal was relaxed beforehand in r²SCAN+rVV10 in VASP. The learned potential PET-MAD ranked its faces and endings, and with D3 chose the arrangement, and but for magnetic metals and some other magnets set the film's thinning and inner displacements and each slab's far face, which DFT holds as they are. r²SCAN+rVV10 in our DFT code (PAW, 480 eV, dipole correction) relaxed up to 6 Å on each side of the interface, and the same atoms of each slab alone, for up to three pairs of endings. The values are those of the pair with the highest work of separation less the cost of its two cuts, which is the potential's less what the bare slabs gain in DFT. Band edges are those of the unstrained bulk crystals in HSE06, plus any spin–orbit shift from r²SCAN in VASP, lined up by the atoms' potentials in each slab's middle, and followed to the interface along any field there.", "check_against_measurements": {"summary": "The barriers were compared with published measurements on 249 pairs, whatever face was measured and with a pair's two barriers related by its measured gap, and were 0.45 eV off for electrons and 0.53 for holes (root mean square), with the largest misses on wide gaps. Their differences between two substrates under one metal beat predicting none, though for electrons only narrowly without the gaps of over 5 eV, but those between two metals on one substrate didn't: they were 0.44 eV off against 0.38, though 70% of those measured at 0.2 eV or more had the right sign. The works were compared with those of 62 pairs, mostly from liquid drops on ceramics or glass and then raised by 28% (the median by which the solid metals' calculated surface energies exceed their liquids' measured surface tensions), and were 0.76 J/m² too high on average, most of all on nitrides, SiC and diamond, and their differences were worse than predicting none (1.04 against 0.54 J/m²). The dipole is unchecked. Where two metals' barriers were calculated to differ by 0.65 eV or more, the measured difference was typically a third of that, so a ranking of metals is the calculation's, and may not hold in real contacts. The 25 electron barriers that were calculated at 0.6 eV or less, with 1.5 eV or more for holes, were 0.5 eV too low on average. About a fifth of the library was added after this comparison: most of its magnets, ordered alloys and semimetals, every crystal of over 24 atoms, and those with Pr, Nd or a noble gas. Eleven electron barriers with those metals, seven of them Cr's, were then 0.77 eV off, or 0.43 without Cr on BN, which was 2.2 eV too low. Three more were stopped unfinished.", "properties": {"electron barrier": {"bar": "missed, with an error in a change of substrate of 0.63 eV, against a bar of 0.40 and 1.31 for predicting no change", "least_change_taken_as_resolved": "0.65 eV"}, "hole barrier": {"bar": "missed, with an error in a change of substrate of 0.80 eV, against a bar of 0.40 and 1.71 for predicting no change", "least_change_taken_as_resolved": "0.8 eV"}}, "failed": {"a barrier's change between two metals on one substrate": "an error of 0.44 eV, against a bar of 0.40 and 0.38 for predicting no change", "work of separation": "an error in a change of 1.04 J/m², against a bar of 0.45 and 0.54 for predicting no change"}}, "warnings": ["Nothing tests how far the two crystals would react in time, or whether this interface could be grown. Other faces, endings or oxygen contents can give very different values."], "caution": "Some of these results are doubtful; see the notes after them.", "substrate": {"formula": "ZnGeAs2", "space_group": "I-42d", "lattice_lengths_A": [5.655, 5.655, 11.166], "face": "(100)", "cells_in_the_ending": 1, "outer_planes_before_relaxing": "ZnGe, As₄ at 1.4 Å, Zn₂Ge₂ at 2.8 Å (the cut goes through a plane of Zn₂Ge₂, and leaves it partly filled, with ZnGe)", "on_the_relaxed_bare_face": "each element's outermost atom lies at a depth of 0.0 Å for Ge, 1.3 Å for Zn and 1.5 Å for As", "hse06_gap_eV": 1.02, "r2scan_rvv10_gap_without_spin_orbit_coupling_eV": 0.65, "spin_orbit_coupling_included": true, "bare_ionisation_energy_eV": 4.58, "bare_electron_affinity_eV": 3.55}, "film": {"formula": "TaN", "space_group": "P-6m2", "lattice_lengths_A": [2.931, 2.931, 2.881], "face": "(10-10)", "cells_in_the_ending": 1, "outer_planes_before_relaxing": "N, Ta at 0.8 Å, N at 2.5 Å", "on_the_relaxed_bare_face": "each element's outermost atom lies at a depth of 0.0 Å for N and 0.7 Å for Ta", "note": "The lattice lengths are the unstrained crystal's, and the bare levels the strained film's.", "bare_work_function_eV": 5.57}, "fit": "8 cells of TaN(10-10) on 1 of ZnGeAs₂(100), with [1-210] along [010], in 63.1 Å² and 144 atoms; the film is strained by −3.1% and −3.5% in the plane and +1.5% along its normal", "values": {"electron_barrier_eV": 1.11, "hole_barrier_eV": -0.09, "work_of_separation_J_per_m2": 0.68, "shortest_distance_across_A": 1.94, "interface_dipole_eV": 0.91}, "standard_errors": {"electron_barrier_eV": 0.2, "hole_barrier_eV": 0.2, "interface_dipole_eV": 0.2}, "definitions": {"electron_barrier_eV": "The substrate's conduction edge less the Fermi level.", "hole_barrier_eV": "The Fermi level less the substrate's valence edge.", "work_of_separation_J_per_m2": "The energy to part the interface into two relaxed slabs, with the film still strained.", "shortest_distance_across_A": "The shortest distance between an atom of the substrate and one of the film.", "interface_dipole_eV": "How far joining raises the film's levels against the substrate's, from where a common vacuum level puts them.", "standard_errors": "Rough allowances for tied endings, a field in a slab, charge in r²SCAN's bands or a semimetal's gap on the k-mesh. They aren't statistical, and leave out the method's own error."}, "search": ["the learned potential PET-MAD, with D3's dispersion, relaxed 32 placings of 2 pairs of endings, and has a work of separation of 0.79 J/m² for this one", "ZnGeAs₂ ends, before relaxing and in one cell of its face, in ZnGe, As₄ at 1.4 Å, Zn₂Ge₂ at 2.8 Å (the cut goes through a plane of Zn₂Ge₂, and leaves it partly filled, with ZnGe)", "TaN ends, before relaxing and in one cell of its face, in N, Ta at 0.8 Å, N at 2.5 Å"], "other_endings": ["in the same DFT with ZnGeAs₂ ending in As₂, Zn₂Ge₂ at 1.4 Å, As₄ at 2.8 Å (the cut goes through a plane of As₄, and leaves it partly filled, with As₂), which ranks 0.11 J/m² behind: electron barrier 0.53 eV, hole barrier 0.49 eV, dipole +1.05 eV and work of separation 0.48 J/m², with a bare ionisation energy of 5.01 eV for ZnGeAs₂ and N–As nearest across (its joined cell's furthest atom, of Zn, moved 1.82 Å; less sure, for a rearranged joined cell)"], "bonding": "shortest distance across 1.94 Å (N–Ge, the film's atom first); contacts within 1.17 times their covalent radii and 0.7 Å of both atoms' shortest: N–Ge 1.6 per nm² at 1.94 Å, N–Zn 1.6 per nm² at 2.02 Å, Ta–As 1.6 per nm² at 3.36 Å", "structure": {"cell_A": [[5.655, 0.0, 0.0], [0.0, 11.166, 0.0], [0.0, 0.0, 50.4]], "symbols": "Zn Ge As As As As Zn Zn Ge Ge As As As As Zn Zn Ge Ge As As As As Zn Zn Ge Ge As As As As Zn Zn Ge Ge As As As As Zn Zn Ge Ge As As As As Zn Zn Ge Ge As As As As Zn Zn Ge Ge As As As As Zn Ge Ta N Ta N Ta N Ta N Ta N Ta N Ta N Ta N Ta N Ta N Ta N Ta N Ta N Ta N Ta N Ta N Ta N Ta N Ta N Ta N Ta N Ta N Ta N Ta N Ta N Ta N Ta N Ta N Ta N Ta N Ta N Ta N Ta N Ta N Ta N Ta N Ta N Ta N Ta N Ta N", "substrate_atoms": 64, "positions_from_the_learned_potential_A": [[0.01, 0.01, 9.01], [5.21, 6.12, 7.5], [4.84, 4.76, 9.42], [1.71, 1.56, 9.15], [0.98, 6.55, 9.47], [4.01, 9.55, 9.31], [2.91, 5.55, 10.77], [0.16, 2.69, 10.68], [2.76, 0.02, 10.73], [5.58, 8.37, 10.81], [1.4, 9.75, 12.19], [4.2, 6.99, 12.25], [4.24, 1.41, 12.14], [1.44, 4.17, 12.18], [0.0, 0.0, 13.6], [2.83, 8.37, 13.6], [0.0, 5.58, 13.6], [2.83, 2.79, 13.6], [4.24, 4.19, 15.01], [1.42, 1.4, 15.01], [1.41, 6.98, 15.01], [4.24, 9.77, 15.01], [2.83, 5.58, 16.42], [5.66, 2.79, 16.42], [2.83, 0.0, 16.42], [0.0, 8.37, 16.42], [1.41, 9.77, 17.83], [4.24, 6.98, 17.84], [4.24, 1.4, 17.84], [1.41, 4.19, 17.84], [0.0, 0.0, 19.25], [2.83, 8.37, 19.25], [5.66, 5.58, 19.25], [2.83, 2.79, 19.25], [4.24, 4.19, 20.66], [1.42, 1.4, 20.66], [1.41, 6.98, 20.66], [4.24, 9.77, 20.67], [2.83, 5.58, 22.08], [0.0, 2.79, 22.08], [2.83, 0.0, 22.08], [0.0, 8.37, 22.08], [1.41, 9.77, 23.49], [4.24, 6.98, 23.49], [4.24, 1.4, 23.49], [1.41, 4.19, 23.5], [0.01, 0.02, 24.91], [2.8, 8.35, 24.89], [5.65, 5.57, 24.94], [2.84, 2.81, 24.92], [4.22, 4.19, 26.36], [1.42, 1.42, 26.31], [1.41, 6.97, 26.31], [4.24, 9.75, 26.23], [2.81, 5.64, 27.83], [0.03, 2.8, 27.8], [2.84, 11.12, 27.67], [5.59, 8.35, 27.7], [1.22, 9.94, 29.06], [4.47, 6.8, 29.16], [4.39, 1.15, 29.18], [1.22, 4.38, 29.28], [2.83, 8.36, 29.83], [2.79, 2.77, 29.82], [4.23, 9.77, 42.9], [2.81, 11.16, 42.0], [2.81, 9.77, 40.31], [1.4, 11.16, 39.44], [4.23, 9.77, 37.74], [2.82, 11.16, 36.87], [2.82, 9.77, 35.17], [1.41, 11.16, 34.31], [1.4, 9.78, 32.54], [2.82, 11.16, 31.9], [1.4, 9.77, 42.9], [5.64, 11.16, 42.0], [5.64, 9.77, 40.31], [4.23, 11.16, 39.44], [1.4, 9.77, 37.74], [5.65, 11.16, 36.87], [5.65, 9.77, 35.17], [4.23, 11.16, 34.31], [4.24, 9.78, 32.58], [5.65, 11.16, 31.92], [4.23, 1.4, 42.9], [2.81, 2.79, 42.0], [2.81, 1.39, 40.31], [1.4, 2.79, 39.44], [4.23, 1.39, 37.74], [2.82, 2.79, 36.87], [2.82, 1.4, 35.16], [1.41, 2.79, 34.28], [1.39, 1.38, 32.57], [2.83, 2.78, 31.73], [1.4, 1.4, 42.9], [5.64, 2.79, 42.0], [5.64, 1.39, 40.31], [4.23, 2.79, 39.44], [1.4, 1.39, 37.74], [5.65, 2.79, 36.87], [5.65, 1.4, 35.16], [4.22, 2.79, 34.28], [4.25, 1.37, 32.53], [5.63, 2.78, 31.88], [4.23, 4.19, 42.9], [2.81, 5.58, 42.0], [2.81, 4.19, 40.31], [1.4, 5.58, 39.44], [4.23, 4.19, 37.74], [2.82, 5.58, 36.87], [2.82, 4.19, 35.16], [1.41, 5.58, 34.31], [1.38, 4.2, 32.47], [2.82, 5.59, 31.89], [1.4, 4.19, 42.9], [5.64, 5.58, 42.0], [5.64, 4.19, 40.31], [4.23, 5.58, 39.44], [1.4, 4.19, 37.74], [5.65, 5.58, 36.87], [5.65, 4.18, 35.15], [4.23, 5.58, 34.31], [4.25, 4.2, 32.57], [5.64, 5.59, 31.92], [4.23, 6.98, 42.9], [2.81, 8.37, 42.0], [2.81, 6.98, 40.31], [1.4, 8.37, 39.44], [4.23, 6.98, 37.74], [2.82, 8.37, 36.87], [2.82, 6.98, 35.17], [1.41, 8.37, 34.31], [1.4, 6.97, 32.58], [2.81, 8.38, 31.85], [1.4, 6.98, 42.9], [5.64, 8.37, 42.0], [5.64, 6.98, 40.31], [4.23, 8.37, 39.44], [1.4, 6.98, 37.74], [5.65, 8.37, 36.87], [5.65, 6.98, 35.17], [4.23, 8.37, 34.3], [4.25, 6.97, 32.49], [5.65, 8.38, 31.9]], "relaxed_positions_A": [[0.01, 0.01, 9.01], [5.21, 6.12, 7.5], [4.84, 4.76, 9.42], [1.71, 1.56, 9.15], [0.98, 6.55, 9.47], [4.01, 9.55, 9.31], [2.91, 5.55, 10.77], [0.16, 2.69, 10.68], [2.76, 0.02, 10.73], [5.58, 8.37, 10.81], [1.4, 9.75, 12.19], [4.2, 6.99, 12.25], [4.24, 1.41, 12.14], [1.44, 4.17, 12.18], [0.0, 0.0, 13.6], [2.83, 8.37, 13.6], [0.0, 5.58, 13.6], [2.83, 2.79, 13.6], [4.24, 4.19, 15.01], [1.42, 1.4, 15.01], [1.41, 6.98, 15.01], [4.24, 9.77, 15.01], [2.83, 5.58, 16.42], [5.66, 2.79, 16.42], [2.83, 0.0, 16.42], [0.0, 8.37, 16.42], [1.41, 9.77, 17.83], [4.24, 6.98, 17.84], [4.24, 1.4, 17.84], [1.41, 4.19, 17.84], [0.0, 0.0, 19.25], [2.83, 8.37, 19.25], [5.66, 5.58, 19.25], [2.83, 2.79, 19.25], [4.24, 4.19, 20.66], [1.42, 1.4, 20.66], [1.41, 6.98, 20.66], [4.24, 9.77, 20.67], [2.83, 5.58, 22.08], [0.0, 2.79, 22.08], [2.83, 0.0, 22.08], [0.0, 8.37, 22.08], [1.41, 9.77, 23.49], [4.24, 6.98, 23.49], [4.24, 1.4, 23.49], [1.41, 4.19, 23.5], [0.01, 0.02, 24.9], [2.81, 8.35, 24.88], [5.65, 5.58, 24.92], [2.84, 2.81, 24.9], [4.24, 4.17, 26.33], [1.43, 1.42, 26.28], [1.42, 6.98, 26.3], [4.24, 9.75, 26.21], [2.84, 5.6, 27.77], [0.04, 2.79, 27.76], [2.85, 11.14, 27.64], [5.61, 8.37, 27.68], [1.23, 9.96, 29.04], [4.44, 6.83, 29.12], [4.37, 1.18, 29.16], [1.23, 4.39, 29.24], [2.84, 8.39, 29.91], [2.75, 2.78, 29.88], [4.22, 9.77, 43.0], [2.81, 11.17, 42.1], [2.81, 9.77, 40.41], [1.4, 11.17, 39.54], [4.23, 9.77, 37.84], [2.82, 11.17, 36.97], [2.82, 9.77, 35.26], [1.4, 11.17, 34.39], [1.4, 9.78, 32.65], [2.81, 11.16, 31.99], [1.4, 9.77, 43.0], [5.64, 11.17, 42.1], [5.64, 9.77, 40.41], [4.22, 11.17, 39.54], [1.4, 9.77, 37.84], [5.64, 11.17, 36.97], [5.64, 9.77, 35.26], [4.23, 11.17, 34.39], [4.23, 9.78, 32.66], [5.65, 11.17, 32.05], [4.22, 1.4, 43.0], [2.81, 2.79, 42.1], [2.81, 1.4, 40.41], [1.4, 2.79, 39.54], [4.23, 1.4, 37.84], [2.82, 2.8, 36.97], [2.81, 1.4, 35.25], [1.41, 2.8, 34.36], [1.39, 1.38, 32.65], [2.82, 2.79, 31.82], [1.4, 1.4, 43.0], [5.64, 2.79, 42.1], [5.64, 1.4, 40.41], [4.22, 2.79, 39.54], [1.4, 1.4, 37.84], [5.64, 2.8, 36.97], [5.64, 1.4, 35.25], [4.22, 2.8, 34.36], [4.24, 1.38, 32.63], [5.63, 2.79, 31.97], [4.22, 4.19, 43.0], [2.81, 5.59, 42.1], [2.81, 4.19, 40.41], [1.4, 5.59, 39.54], [4.23, 4.19, 37.84], [2.82, 5.59, 36.97], [2.81, 4.19, 35.24], [1.4, 5.59, 34.38], [1.38, 4.21, 32.59], [2.82, 5.6, 31.98], [1.4, 4.19, 43.0], [5.64, 5.59, 42.1], [5.64, 4.19, 40.41], [4.22, 5.59, 39.54], [1.4, 4.19, 37.84], [5.64, 5.59, 36.97], [5.64, 4.19, 35.24], [4.23, 5.59, 34.39], [4.24, 4.21, 32.65], [5.64, 5.59, 32.05], [4.22, 6.98, 43.0], [2.81, 8.38, 42.1], [2.81, 6.98, 40.41], [1.4, 8.38, 39.54], [4.23, 6.98, 37.84], [2.82, 8.38, 36.97], [2.82, 6.98, 35.25], [1.4, 8.38, 34.38], [1.4, 6.98, 32.66], [2.81, 8.39, 31.93], [1.4, 6.98, 43.0], [5.64, 8.38, 42.1], [5.64, 6.98, 40.41], [4.22, 8.38, 39.54], [1.4, 6.98, 37.84], [5.64, 8.38, 36.97], [5.64, 6.98, 35.25], [4.23, 8.38, 34.38], [4.24, 6.98, 32.62], [5.65, 8.39, 32.0]], "largest_force_eV_per_A": 0.067}, "notes_on_the_results": {"known_limit": "Against measurements of liquid metals on crystals with a gap, this method's works of separation did worse than predicting no change. They are those of ideal, clean faces, and can be many times the measured ones, above all on diamond, SiC and nitrides. Our DFT code often warns that a k-mesh, which is shifted off Γ, lacks the crystal's symmetry. For 107 bulk crystals with that warning, the HSE06 gaps were within 0.1 eV of VASP's. Its effect on the slabs is untested. ", "warnings": ["ZnGeAs₂'s bare levels, and so the dipole, are those of its partly filled plane, and may be far from a real surface's. So may the line-up, where the crystals hardly bond.", "The Fermi level has reached r²SCAN's own valence band, whose carriers hold it back, so the barriers are less sure. The edges are read just behind the relaxed atoms.", "A negative barrier's size isn't reliable, since the edges were corrected after the charge had settled, and the k-mesh misses the band's extremum. It means that there is little or no barrier, and that the other is about the gap."]}, "run_times": ["structure search with the learned potential PET-MAD and D3 (144 atoms): 498 s on 16 vCPUs (AMD EPYC).", "r²SCAN+rVV10 potentials and edges of a bulk crystal in our DFT code (8 atoms): 7 s on 16 vCPUs (Intel Xeon).", "HSE06 band edges of a bulk crystal in our DFT code (8 atoms): 28 s on 16 vCPUs (Intel Xeon).", "r²SCAN+rVV10 relaxation of a slab in our DFT code, 5 runs (64 to 144 atoms): 72 to 604 s each on 16 vCPUs (AMD EPYC, Intel Xeon).", "r²SCAN+rVV10 single point of a slab in our DFT code, 2 runs (144 atoms): 238 to 257 s each on 60 vCPUs (Intel Xeon).", "r²SCAN+rVV10 single point of a slab in our DFT code, 3 runs (64 to 80 atoms): 93 to 194 s each on 16 vCPUs (AMD EPYC, Intel Xeon)."]}